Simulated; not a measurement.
{"formula": "Ra2YAg5S6", "space_group": "C2/m", "property": "orbital make-up of the electronic states", "method": {"name": "r²SCAN, with Löwdin's projections of the states", "program": "our DFT code", "known_error": "In our tests on 61 crystals, our DFT code and VASP agreed within 0.05 eV on a centre and 1 point on a share nine times in ten, but another choice of orbitals often changes a share by 10 to 60% of itself, and typically moves a centre by 0.1 eV, or by 0.3 for an early metal's d and 0.7 for a metal's p."}, "notes": ["Our DFT code projects the states on free atoms' orbitals, made orthogonal by Löwdin's method, and our own script averages over energy, so counts and shares are approximate.", "A shell's centre is the mean energy of the middle 80% of its filled states, over all its element's atoms, and its marks are the means around their 10% and 90% points. Its count includes its share of the bonds, so a formally empty shell has one too.", "Energies are from the valence-band top, and states are counted down to −12 eV, or −17 for Y 4d and S 3p. A shell may have gaps between its marks, so its centre is a mean and needn't be a level. Weight in a distant band can pull a mark far out, and the centre too.", "The shares of the highest filled and the lowest empty state are means over any states that are degenerate with them. Those within 0.3 eV can differ, since a flatter band nearby can outweigh that state.", "The rest of the states lies in shells that aren't named, such as most elements' outer s, or in no orbital, as between the atoms. Most metals' empty p shells aren't projected on, so their neighbours' counts and shares take in part of that weight.", "The empty d shell of Ra is projected on for the shares, and not for the counts.", "The d shells of Ra and Y are wide enough to take in part of the neighbours' states, so their weight in the filled states can be too high.", "The values leave out spin–orbit coupling.", "The remaining notes are on the crystal's structure and ground state.", "Nearly all the compounds of Ra from which the hull is built are copies of like elements' compounds, so a missing competing phase is likelier than usual.", "r²SCAN puts Cu's and Ag's filled d levels too high, so such a compound's gap is typically 0.6 to 1.1 eV too narrow, and can close."], "values": {"filled_shells": {"Ag 4d": {"electrons_per_atom": 9.8, "centre_eV": -3.61, "lower_mark_eV": -4.9, "upper_mark_eV": -1.8}, "Y 4d": {"electrons_per_atom": 1.8, "centre_eV": null, "lower_mark_eV": null, "upper_mark_eV": -1.5}, "S 3p": {"electrons_per_atom": 5.1, "centre_eV": -2.61, "lower_mark_eV": -4.8, "upper_mark_eV": -0.7}}, "shares_within_0.3_eV_of_the_valence_band_top_percent": {"S 3p": 65, "Ag 4d": 30, "Ra 6d": 2, "Y 4d": 1, "the rest": 3}, "shares_within_0.3_eV_of_the_conduction_band_bottom_percent": {"Y 4d": 41, "Ra 6d": 22, "S 3p": 9, "Ag 4d": 3, "the rest": 26}, "shares_of_the_highest_filled_state_percent": {"S 3p": 69, "Ag 4d": 28, "Ra 6d": 2, "the rest": 2}, "shares_of_the_lowest_empty_state_percent": {"Y 4d": 51, "Ra 6d": 29, "S 3p": 3, "Ag 4d": 1, "the rest": 16}}, "structure": {"cell": {"a": 14.142, "b": 4.248, "c": 11.213, "beta": 94.31}, "sites": [["Ag", "2a", 0, 0, 0], ["Ag", "4i", 0.0217, 0, 0.2519], ["Ag", "4i", 0.3615, 0, 0.0426], ["Ra", "4i", 0.252, 0, 0.7081], ["Y", "2d", 0, 0.5, 0.5], ["S", "4i", 0.1231, 0, 0.4532], ["S", "4i", 0.1584, 0, 0.0925], ["S", "4i", 0.419, 0, 0.2663]], "relaxed_in": "r²SCAN", "starting_structure": "a guess, made by putting other elements into another crystal's structure, with its cell estimated from like compounds, by learned potentials and a fit to DFT's volumes"}, "ground_state": {"method": "r²SCAN", "program": "our DFT code", "energy_above_hull_meV_per_atom": 0, "magnetic_order": "none"}, "notes_on_the_results": {"notes": ["Part of Y 4d lies far down, among the s bands, which pull its lower mark down to −12.2 eV, and can pull its centre too, which comes out at −3.78 eV, so neither is given as a value."]}, "run_times": {"this_property": ["Our DFT code, r²SCAN single point with density of states, 2 runs (14 atoms, 108 k-points, 980-point k-mesh for the density of states): 1.9 to 2.2 min each on 16 vCPUs (Intel Xeon).", "Of these, the runs added for the analysis of the shells (methods run: r²SCAN) used 31 vCPU-minutes.", "Of these, the runs added for the analysis of the band edges (methods run: r²SCAN) used 35 vCPU-minutes.", "A calculation may also rest on runs that weren't added for it."]}}